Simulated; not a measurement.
{"formula": "CsAtO3", "space_group": "R3m", "property": "orbital make-up of the electronic states", "method": {"name": "r²SCAN, with Löwdin's projections of the states", "program": "our DFT code", "known_error": "In our tests on 61 crystals, our DFT code and VASP agreed within 0.05 eV on a centre and 1 point on a share nine times in ten, but another choice of orbitals often changes a share by 10 to 60% of itself, and typically moves a centre by 0.1 eV, or by 0.3 for an early metal's d and 0.7 for a metal's p."}, "notes": ["Our DFT code projects the states on free atoms' orbitals, made orthogonal by Löwdin's method, and our own script averages over energy, so counts and shares are approximate.", "A shell's centre is the mean energy of the middle 80% of its filled states, over all its element's atoms, and its marks are the means around their 10% and 90% points. Its count includes its share of the bonds, so a formally empty shell has one too.", "What a shell has below the lowest energy that is counted, as in the 2s bands of N, O and F, is left out, so its count can be short.", "Energies are from the valence-band top, and states are counted down to −12 eV, or −17 for Cs 5p. A shell may have gaps between its marks, so its centre is a mean and needn't be a level. Weight in a distant band can pull a mark far out, and the centre too.", "The shares of the highest filled and the lowest empty state are means over any states that are degenerate with them. Those within 0.3 eV can differ, since a flatter band nearby can outweigh that state.", "The rest of the states lies in shells that aren't named, such as most elements' outer s, or in no orbital, as between the atoms. Most metals' empty p shells aren't projected on, so their neighbours' counts and shares take in part of that weight.", "The empty d shell of Cs isn't projected on, so the other atoms' shares take in part of that weight.", "These states are calculated without spin–orbit coupling, which would split At 6p and Cs 5p.", "The remaining notes are on the crystal's structure and ground state.", "Nearly all the compounds of At from which the hull is built are copies of like elements' compounds, so a missing competing phase is likelier than usual.", "Spin–orbit coupling, left out unless a result names it, is strong in At. In our r²SCAN tests it raised four astatides' formation energies by 0.2 eV per At atom, lowered KAtF₄'s by as much, and narrowed the astatides' gaps by up to 0.9 eV.", "The gap in r²SCAN is typically 20 to 30% too narrow, by our tests.", "With spin–orbit coupling a gap in r²SCAN is usually too narrow, so it needn't be nearer the real one than the gap without."], "values": {"filled_shells": {"Cs 5p": {"electrons_per_atom": 6.0, "centre_eV": -6.19, "lower_mark_eV": -6.5, "upper_mark_eV": -4.9}, "At 6p": {"electrons_per_atom": 2.1, "centre_eV": -4.56, "lower_mark_eV": -6.2, "upper_mark_eV": -2.4}, "O 2p": {"electrons_per_atom": 5.0, "centre_eV": -1.78, "lower_mark_eV": -5.0, "upper_mark_eV": -0.7}}, "shares_within_0.3_eV_of_the_valence_band_top_percent": {"O 2p": 77, "At 6p": 10, "the rest": 13}, "shares_within_0.3_eV_of_the_conduction_band_bottom_percent": {"At 6p": 61, "O 2p": 25, "the rest": 14}, "shares_of_the_highest_filled_state_percent": {"O 2p": 67, "At 6p": 17, "the rest": 15}, "shares_of_the_lowest_empty_state_percent": {"At 6p": 62, "O 2p": 24, "the rest": 14}}, "structure": {"cell": {"a": 6.51, "c": 7.967}, "sites": [["Cs", "3a", 0, 0, 0], ["At", "3a", 0, 0, 0.4853], ["O", "9b", 0.1488, 0.8512, 0.3625]], "relaxed_in": "r²SCAN", "starting_structure": "a guess, made by putting other elements into another crystal's structure, with its cell estimated from like compounds, by learned potentials and a fit to DFT's volumes"}, "ground_state": {"method": "r²SCAN", "program": "our DFT code", "energy_above_hull_meV_per_atom": 0, "magnetic_order": "none"}, "notes_on_the_results": {"notes": ["The highest energy at which Cs 5p holds most of the states is −5.91 eV, and the next band begins 0.10 eV above that."]}, "run_times": {"this_property": ["Our DFT code, r²SCAN single point with density of states (5 atoms, 6×6×6 k-mesh, 12×12×12 k-mesh for the density of states): 44 s on 4 vCPUs (Intel Xeon)."]}}